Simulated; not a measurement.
{"formula": "Ba4In2Se2S5", "space_group": "P4/mbm", "property": "band gap", "method": {"name": "HSE06, without phonons or spin–orbit coupling, but for the values that name the coupling", "program": "dft", "known_error": "In our tests on 150 semiconductors to which it gave 1 to 4 eV, HSE06 missed the measured gap by 0.3 eV on average, and was up to about 1 eV too narrow in ionic ones."}, "values": {"band_gap_eV": 3.13, "gap_type": "direct", "valence_top_at": "Γ", "conduction_bottom_at": "Γ", "least_direct_gap_eV": 3.13, "band_gap_with_spin_orbit_eV": 3.1}, "structure": {"cell": {"a": 8.26, "c": 10.847}, "sites": [["Ba", "4e", 0, 0, 0.2905], ["Ba", "4g", 0.1566, 0.6566, 0], ["In", "4f", 0, 0.5, 0.3464], ["Se", "4h", 0.1738, 0.6738, 0.5], ["S", "2a", 0, 0, 0], ["S", "8k", 0.3416, 0.8416, 0.2006]], "relaxed_in": "r²SCAN+rVV10", "starting_structure": "a guess, made by putting other elements into another crystal's structure, and relaxing or resizing it with learned potentials"}, "ground_state": {"method": "r²SCAN+rVV10", "program": "dft", "energy_above_hull_meV_per_atom": 0, "band_gap_eV": 2.63, "magnetic_order": "none"}, "notes_on_the_results": {"notes": ["The gap with spin–orbit coupling is HSE06's, less the 0.03 eV that the coupling takes from the gap in r²SCAN on this structure."]}, "run_times": {"this_property": ["HSE06 single point with band energies (26 atoms, 3×3×3 k-mesh, bands at 6 k-points): 24 s on 32 vCPUs (AMD EPYC).", "r²SCAN single point, 2 runs (26 atoms): 14 s (3×3×3 k-mesh) and 36 s (64 k-points) on 4 vCPUs (AMD EPYC).", "r²SCAN single point with band energies, 2 runs (26 atoms, 3×3×3 k-mesh): 11 s (bands at 17 k-points) and 15 s (bands at 27 k-points) on 16 vCPUs (AMD EPYC).", "r²SCAN+SOC single point with band energies (26 atoms, 3×3×3 k-mesh, with a search for the band edges over many further k-points): 39 s on 16 vCPUs (AMD EPYC).", "Together these used 33 vCPU-minutes.", "Of these, the runs added for a study of the band edges with spin–orbit coupling (methods run: r²SCAN, r²SCAN+SOC) used 21 vCPU-minutes.", "A calculation may also rest on runs that weren't added for it."]}}